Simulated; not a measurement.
{"formula": "CaIn2As2O7", "space_group": "R32", "property": "infrared spectrum", "method": {"name": "r²SCAN, from the harmonic vibrations at Γ and the Born charges", "program": "dft", "known_error": "In our tests of r²SCAN on 200 measured infrared and Raman lines of 41 crystals, half of the frequencies were within 1.6% and nine in ten within 7%, soft ones worst, but no intensity was compared with a measurement."}, "notes": ["By symmetry, the optical modes are 5A1, seen in Raman spectra alone; 6A2, seen in infrared spectra alone; and 11E, seen in both Raman and infrared spectra.", "Only a few kinds of bond are examined in naming a mode's motion, so it may also stretch others.", "The lines are at their harmonic, transverse frequencies, and a negative one is imaginary. Stability away from Γ wasn't calculated. Intensities are areas, averaged over directions and for a mole of the formula as it's written. A relative one has the largest as 100, and is null where symmetry forbids the line. Brackets give the direction of the field that is absorbed. Only the main shares of the kinetic energy are given.", "The remaining notes are on the crystal's structure and ground state.", "The gap in r²SCAN is typically 20 to 30% too narrow, by our tests."], "structure": {"cell": {"a": 5.402, "c": 24.955}, "sites": [["Ca", "3a", 0, 0, 0], ["In", "6c", 0, 0, 0.4215], ["As", "6c", 0, 0, 0.2394], ["O", "3b", 0, 0, 0.5], ["O", "18f", -0.0022, 0.2864, 0.2748]], "relaxed_in": "r²SCAN", "starting_structure": "a guess, made by putting other elements into a known structure and scaling its cell"}, "values": {"infrared_active_lines": 17, "strongest_line_cm-1": null, "as_calculated_for_the_unstable_structure": {"strongest_line_cm-1": 587, "its_intensity_km_per_mol": 2693, "total_intensity_km_per_mol": 7054, "highest_polar_longitudinal_frequency_cm-1": 887, "lines": [{"frequency_cm-1": -51, "symmetry": "E (⊥ c)", "relative_intensity": 8, "raman_active": true, "kinetic_energy": "O 96%"}, {"frequency_cm-1": 42, "symmetry": "E (⊥ c)", "relative_intensity": 0, "raman_active": true, "kinetic_energy": "In 45%, O 28%, As 27%"}, {"frequency_cm-1": 89, "symmetry": "A2 (∥ c)", "relative_intensity": 1, "raman_active": false, "kinetic_energy": "In 47%, As 30%, O 21%"}, {"frequency_cm-1": 132, "symmetry": "E (⊥ c)", "relative_intensity": 3, "raman_active": true, "kinetic_energy": "O 55%, In 22%, As 22%"}, {"frequency_cm-1": 138, "symmetry": "A1", "relative_intensity": null, "raman_active": true, "kinetic_energy": "As 72%, O 28%"}, {"frequency_cm-1": 164, "symmetry": "E (⊥ c)", "relative_intensity": 7, "raman_active": true, "kinetic_energy": "O 30%, As 28%, Ca 25%"}, {"frequency_cm-1": 198, "symmetry": "E (⊥ c)", "relative_intensity": 0, "raman_active": true, "kinetic_energy": "Ca 59%, In 20%, O 16%"}, {"frequency_cm-1": 223, "symmetry": "A1", "relative_intensity": null, "raman_active": true, "kinetic_energy": "In 95%"}, {"frequency_cm-1": 227, "symmetry": "A2 (∥ c)", "relative_intensity": 10, "raman_active": false, "kinetic_energy": "Ca 82%, O 16%"}, {"frequency_cm-1": 232, "symmetry": "E (⊥ c)", "relative_intensity": 10, "raman_active": true, "kinetic_energy": "O 41%, As 32%, In 19%"}, {"frequency_cm-1": 245, "symmetry": "E (⊥ c)", "relative_intensity": 13, "raman_active": true, "kinetic_energy": "O 66%, In 18%, As 15%"}, {"frequency_cm-1": 281, "symmetry": "A2 (∥ c)", "relative_intensity": 0, "raman_active": false, "kinetic_energy": "O 69%, As 22%"}, {"frequency_cm-1": 303, "symmetry": "A1", "relative_intensity": null, "raman_active": true, "kinetic_energy": "O 87%"}, {"frequency_cm-1": 500, "symmetry": "E (⊥ c)", "relative_intensity": 1, "raman_active": true, "kinetic_energy": "O 87%"}, {"frequency_cm-1": 505, "symmetry": "A2 (∥ c)", "relative_intensity": 26, "raman_active": false, "kinetic_energy": "O 87%"}, {"frequency_cm-1": 507, "symmetry": "E (⊥ c)", "relative_intensity": 43, "raman_active": true, "kinetic_energy": "O 90%"}, {"frequency_cm-1": 552, "symmetry": "A1", "relative_intensity": null, "raman_active": true, "kinetic_energy": "O 92%"}, {"frequency_cm-1": 587, "symmetry": "E (⊥ c)", "relative_intensity": 100, "raman_active": true, "kinetic_energy": "O 86%", "motion": "stretches As–O"}, {"frequency_cm-1": 601, "symmetry": "E (⊥ c)", "relative_intensity": 13, "raman_active": true, "kinetic_energy": "O 85%, As 15%", "motion": "stretches As–O"}, {"frequency_cm-1": 715, "symmetry": "A2 (∥ c)", "relative_intensity": 8, "raman_active": false, "kinetic_energy": "O 91%", "motion": "stretches As–O"}, {"frequency_cm-1": 734, "symmetry": "A1", "relative_intensity": null, "raman_active": true, "kinetic_energy": "O 89%", "motion": "stretches As–O"}, {"frequency_cm-1": 860, "symmetry": "A2 (∥ c)", "relative_intensity": 18, "raman_active": false, "kinetic_energy": "O 95%"}]}}, "ground_state": {"method": "r²SCAN", "program": "dft", "energy_above_hull_meV_per_atom": 154, "magnetic_order": "none"}, "notes_on_the_results": {"notes": ["No line or strength counts as a value, since the structure is unstable.", "The Born charges, as means over directions and each element's atoms, are 2.64 for Ca, 3.00 for In, 2.30 for As and −1.89 for O. A line's dipole needn't follow from the mean Born charges, since their principal values run from 1.36 to 2.77 for As and from −3.07 to −0.96 for O.", "An imaginary frequency means that in r²SCAN the crystal would distort along that vibration. Moving the atoms along the vibration at 51i cm⁻¹ would lower the space group to C2, or further, depending on how its components are combined."]}, "run_times": {"this_property": ["r²SCAN DFPT Γ-point phonons, permittivity and Born charges with their ground state (12 atoms, 49 k-points, further k-points of its own for the field's response): 21 s on 16 vCPUs (AMD EPYC)."]}}